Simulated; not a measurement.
{"series": "Adsorption of the compounds MCl4 on 4H-SiC(0001), with one H on each top Si atom", "what_changes": "the central atom M", "about": "These values are gathered from the members' own records, and the series may have further members that aren't given here. A pair of members is compared in the methods that have both. The methods disagree on it if two put it in opposite orders, each by more than any stated margin, and it's otherwise too close to tell if one is within that margin. Signs are counted likewise. A percentage is null where the mean size is within the margin. Agreement between methods doesn't show that they're right.", "quantities": [{"quantity": "adsorption energy, in eV", "methods_and_checks": ["Plane-wave PAW DFT, with one adsorbate in a periodic slab's cell. A learned potential proposed the poses, r²SCAN+rVV10 relaxed the best, and the other functionals took its lowest structure, which they relaxed again on metals and left as it was elsewhere, so another form may be lower in them. Each value is for the lowest structure found in which the adsorbate stays whole, counted from the clean slab and the free adsorbate, and is negative for binding. A member that reacted in every start, or in effect in its lowest structure, is missing. Reactions weren't searched for and no barrier was calculated, so a member with no remark on a lower product may be only metastable too. Members can also differ in their cell, as each one's coverage shows, and unlike surfaces in their slab's thickness and in how fully they're ended."], "members": [{"member": "SiCl4", "note": "1.0 per nm²; no bond to the surface; its class is unchecked against measurements", "r²SCAN+rVV10": -0.28, "rev-vdW-DF2": -0.28, "RPBE-D3": -0.31, "HSE06-D3": -0.44, "ωB97M-V": -0.36}, {"member": "TiCl4", "note": "1.0 per nm²; no bond to the surface; its class is unchecked against measurements", "r²SCAN+rVV10": -0.3, "rev-vdW-DF2": -0.29, "RPBE-D3": -0.35, "HSE06-D3": -0.5, "ωB97M-V": -0.39}, {"member": "ZrCl4", "note": "1.0 per nm²; no bond to the surface; its class is unchecked against measurements", "r²SCAN+rVV10": -0.32, "rev-vdW-DF2": -0.31, "RPBE-D3": -0.37, "HSE06-D3": -0.54, "ωB97M-V": -0.41}, {"member": "HfCl4", "note": "1.0 per nm²; no bond to the surface; its class is unchecked against measurements", "r²SCAN+rVV10": -0.32, "rev-vdW-DF2": -0.31, "RPBE-D3": -0.37, "HSE06-D3": -0.53, "ωB97M-V": -0.41}], "agreement": {"margin": 0.05, "all methods": {"on_each_member's_sign": {"agree": 4, "disagree": 0}, "on_each_pair's_order": {"agree": 0, "disagree": 0, "too_close_to_tell": 6}}, "rev-vdW-DF2 against r²SCAN+rVV10": {"on_each_member's_sign": {"agree": 4, "disagree": 0}, "on_each_pair's_order": {"agree": 0, "disagree": 0, "too_close_to_tell": 6}, "mean_difference": 0.0075, "mean_absolute_difference_as_percent_of_the_mean_size": 2.5, "mean_absolute_difference_in_changes_between_members_as_percent_of_their_mean_size": null}, "RPBE-D3 against r²SCAN+rVV10": {"on_each_member's_sign": {"agree": 4, "disagree": 0}, "on_each_pair's_order": {"agree": 0, "disagree": 0, "too_close_to_tell": 6}, "mean_difference": -0.045, "mean_absolute_difference_as_percent_of_the_mean_size": 14.8, "mean_absolute_difference_in_changes_between_members_as_percent_of_their_mean_size": null}, "HSE06-D3 against r²SCAN+rVV10": {"on_each_member's_sign": {"agree": 4, "disagree": 0}, "on_each_pair's_order": {"agree": 0, "disagree": 0, "too_close_to_tell": 6}, "mean_difference": -0.198, "mean_absolute_difference_as_percent_of_the_mean_size": 64.8, "mean_absolute_difference_in_changes_between_members_as_percent_of_their_mean_size": null}, "ωB97M-V against r²SCAN+rVV10": {"on_each_member's_sign": {"agree": 4, "disagree": 0}, "on_each_pair's_order": {"agree": 0, "disagree": 0, "too_close_to_tell": 6}, "mean_difference": -0.0875, "mean_absolute_difference_as_percent_of_the_mean_size": 28.7, "mean_absolute_difference_in_changes_between_members_as_percent_of_their_mean_size": null}}}]}